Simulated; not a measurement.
{"formula": "La2Ni5Zn2", "space_group": "R-3m", "property": "Bader charges", "method": {"name": "r²SCAN, with Bader's analysis of the density", "program": "our DFT code", "known_error": "In our tests on over 100 crystals, our DFT code's and VASP's mean charges of an element differed by 0.01 e in the median, and by about 0.3 e at most, in perchlorates, where our DFT code's match a calculation with all the electrons."}, "notes": ["Sites are numbered by element in the order of the structure's list, and are given only where an element's atoms differ by 0.05 e or more.", "A Bader charge is not an oxidation state: in a salt it's usually smaller, and in an alloy it also counts how the atoms share the space.", "Our own script averages the atoms' charges, and gives any maximum of the density on a bond between two like atoms of a non-metal or metalloid to those atoms.", "Electrons between the atoms, as in an electride, count as an atom's unless the density has a maximum there."], "values": {"mean_charges_e": {"La": 1.26, "Ni": -0.44, "Zn": -0.16}, "charges_of_unlike_sites_e": {"La1": 1.13, "La2": 1.39, "Ni1": -0.39, "Ni2": -0.38, "Ni3": -0.48, "Zn1": -0.26, "Zn2": -0.13}, "mean_basin_volumes_Å3": {"La": 20.1, "Ni": 14.1, "Zn": 14.8}}, "structure": {"cell": {"a": 5.124, "c": 37.047}, "sites": [["La", "6c", 0, 0, 0.3543], ["La", "6c", 0, 0, 0.4433], ["Ni", "6c", 0, 0, 0.1112], ["Ni", "6c", 0, 0, 0.2227], ["Ni", "18h", 0.1666, 0.8334, 0.7242], ["Zn", "3a", 0, 0, 0], ["Zn", "9d", 0.5, 0, 0.5]], "relaxed_in": "r²SCAN", "starting_structure": "a guess, made by putting other elements into another crystal's structure, and relaxing or resizing it with learned potentials"}, "ground_state": {"method": "r²SCAN", "program": "our DFT code", "energy_above_hull_meV_per_atom": 46, "magnetic_order": "none"}, "run_times": {"this_property": ["Our DFT code, r²SCAN single point with Bader charges (18 atoms, 392 k-points): 22 s on 16 vCPUs (AMD EPYC)."]}}